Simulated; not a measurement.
{"subject": "a clean grain boundary", "material": "TiB2 (AlB2 type)", "boundary": "(10-14)[1-210] symmetric tilt boundary", "method": "Plane-wave PAW DFT in our DFT code, at 0 K, without vibrations or spin–orbit coupling. The cell is a periodic bicrystal of 96 atoms, with two equivalent boundaries about 13 Å apart. r²SCAN relaxed its atoms (to 0.01 eV/Å, from a shaken start in place of the program's test for saddles) and its third vector, with the other two held at r²SCAN's bulk lattice. The boundary's energy is the bicrystal's excess over the perfect crystal, on the same k-points in the plane. The work of separation is the energy to part one boundary into two faces in the same repeat, so it has no plastic work and no larger reconstruction. The faces are as the cut leaves them, and may keep part of the boundary. r²SCAN relaxed the faces on a coarser mesh, and their energy is on the bicrystal's. The values in PBEsol and RPBE are single points on r²SCAN's structures, scaled evenly to each method's own bulk volume. The bicrystal's mesh has 96 k-points, a Gaussian smearing of 0.15 eV is extrapolated to none, and the smooth cutoff's middle is 450 eV in r²SCAN, 450 eV in PBEsol and 450 eV in RPBE. The search for lower electronic states was on for these energies.", "search": "Potentials only proposed the structures. 412 trials, many with annealing, varied the grains' slide and the boundary's number of atoms, in repeats of up to 2 coincidence cells, at the crystal's own composition. Most ran on the learned potential NEP89, and the learned potential PET-MAD ranked the best. The first two searches, which were independent, ended on the same energy. r²SCAN relaxed 3 candidates, and this is the lowest that ended soundly, or the simplest within 0.003 J/m² plus 0.7% of it. The cut is the weakest that the potential found among 79 flat and wavy ones, with the two weakest compared in r²SCAN.", "lab_check": "Our energies of conducting compounds' boundaries have no lab check, as we found no usable measurement.", "our_tests": "These are of samples from all our crystals. Of 62 boundaries searched again, about three times as long and from other seeds, 4 fell by 3 to 5% in energy and no other by over 1%. In 30, grains 1.7 times as thick changed the energy by 1.3% on average (at most 6.5%), and the excess volume by 0.03 Å (10% of its mean). Relaxing 13 again, with no symmetry and the program's own tolerances and test for saddles, left 12 within 0.5%, while one grain of the other transformed. On six, VASP's r²SCAN was within 3% of our DFT code's in the work of separation, and in the energy within 4%, or 0.003 J/m² for a twin of 0.02.", "doubts": ["Its work of separation is an upper bound, as a larger repeat or a further search may find a weaker cut."], "geometry": {"relation": "The upper grain is the lower one turned by 180° about the boundary's normal.", "disorientation_deg": 34, "lower_grain's_directions": {"x": "[1-210]", "y": "[20-2-1]"}, "r²SCAN_lattice_constants_A": [3.025, 3.025, 3.222], "in_series": ["symmetric tilt about [1-210], at 34° (the tilt angle, which is 0° on (0001))", "twins by 180° about the boundary's normal"]}, "boundary_energy_J_m2": {"r²SCAN": 3.01, "PBEsol": 3.061, "RPBE": 2.771}, "work_of_separation_J_m2": {"r²SCAN": 5.19, "PBEsol": 5.67, "RPBE": 4.62}, "agreement": "The methods agree on the sign of the boundary's energy, and span 10% of r²SCAN's value. The methods agree on the sign of the work of separation, and span 20% of r²SCAN's value.", "r²SCAN_plain_faces": {"about": "r²SCAN relaxed the perfect crystal's slab, 14 Å thick or more and in its smallest repeat, at the flat cut on this plane that the potential found weakest. Where the grains' planes differ, it's the mean of their two slabs. The work to those faces is the work of that cleaving less the boundary's energy.", "work_of_cleaving_the_perfect_crystal_J_m2": 8.18, "work_of_separation_to_those_faces_J_m2": 5.17}, "r²SCAN_form": {"about": "A bond joins unlike atoms within 2.97 Å, so any between like atoms go uncounted. An atom is disturbed if its nearest shells, of twelve or more atoms, lie, as a root mean square, over a tenth of the shortest bond from their places in either grain. A hole's radius is the distance from its middle to the nearest nucleus. Counts are for one boundary.", "excess_volume_A3_per_A2": 0.3, "repeat_in_coincidence_cells": 1, "repeat's_area_A2": 33.2, "the_boundary's_plane_is": "a mirror", "disturbed_atoms_per_nm2": 48.3, "net_bonds_missing_per_nm2": 18.1, "bonds_cut_in_separation_per_nm2": 54.3, "shortest_distances_A": {"bicrystal": {"B–B": 1.72, "B–Ti": 2.22, "Ti–Ti": 2.69}, "bulk": {"B–B": 1.75, "B–Ti": 2.38, "Ti–Ti": 3.02}}, "roomiest_hole's_radius_A": {"bicrystal": 1.98, "bulk": 1.63}}, "r²SCAN_sites": {"about": "The 12 most disturbed of the boundary's unlike sites, and then the bulk's.", "columns": ["element", "height_over_the_boundary_A", "in_each_repeat", "bonds", "shortest_bond_A", "mean_bond_A", "voronoi_volume_A3", "bader_charge_e"], "rows": [["B", 0.0, 1, 6, 2.36, 2.38, 9.1, -1.28], ["Ti", 0.0, 1, 12, 2.58, 2.67, 14.9, 1.33], ["B", 0.0, 1, 6, 2.5, 2.58, 8.0, -0.27], ["Ti", 1.34, 2, 9, 2.3, 2.36, 11.9, 1.37], ["Ti", 0.0, 1, 12, 2.22, 2.27, 9.1, 1.48], ["B", 0.9, 2, 4, 2.22, 2.31, 7.2, -0.52], ["B", 1.25, 2, 5, 2.28, 2.29, 7.4, -0.72], ["B", 1.77, 2, 6, 2.25, 2.45, 7.9, -0.72], ["B", 1.62, 2, 6, 2.28, 2.37, 7.6, -0.79], ["B", 2.19, 2, 6, 2.33, 2.51, 8.3, -0.67], ["Ti", 2.11, 2, 12, 2.28, 2.4, 10.4, 1.53], ["B", 2.48, 2, 6, 2.33, 2.45, 8.1, -0.76], ["Ti", "bulk", null, 12, 2.38, 2.38, 10.3, 1.54], ["B", "bulk", null, 6, 2.38, 2.38, 7.6, -0.77]]}, "r²SCAN_other_forms": [{"repeat_in_coincidence_cells": 1, "boundary_energy_J_m2": 3.264, "excess_volume_A3_per_A2": 0.31}, {"repeat_in_coincidence_cells": 2, "boundary_energy_J_m2": 3.582, "excess_volume_A3_per_A2": 0.35}], "r²SCAN_structure": {"about": "The relaxed bicrystal, in Cartesian Å. One boundary lies at z = 12.62, and the other at about 0.", "cell": [[3.025, 0.0, 0.0], [0.0, 10.962, 0.0], [0.0, 0.0, 25.236]], "atoms": ["B 2.27 2.33 0.00", "B 0.76 1.43 0.00", "Ti 0.76 8.49 0.00", "Ti 2.27 5.96 0.00", "B 2.27 3.92 0.90", "B 0.76 4.75 1.25", "Ti 2.27 0.22 1.34", "B 0.76 6.48 1.62", "B 2.27 7.34 1.77", "Ti 0.76 2.64 2.11", "B 2.27 9.01 2.19", "B 0.76 9.82 2.48", "Ti 2.27 5.17 2.90", "B 0.76 0.51 3.10", "B 2.27 1.36 3.35", "Ti 0.76 7.71 3.59", "B 2.27 3.02 3.90", "B 0.76 3.86 4.16", "Ti 2.27 10.18 4.35", "B 0.76 5.54 4.66", "B 2.27 6.39 4.90", "Ti 0.76 1.72 5.16", "B 2.27 8.05 5.39", "B 0.76 8.89 5.65", "Ti 2.27 4.22 5.93", "B 0.76 10.55 6.18", "B 2.27 0.42 6.44", "Ti 0.76 6.74 6.68", "B 2.27 2.08 6.97", "B 0.76 2.91 7.22", "Ti 2.27 9.25 7.46", "B 0.76 4.58 7.72", "B 2.27 5.42 7.96", "Ti 0.76 0.78 8.27", "B 2.27 7.11 8.46", "B 0.76 7.94 8.72", "Ti 2.27 3.25 9.03", "B 0.76 9.61 9.27", "B 2.27 10.45 9.51", "Ti 0.76 5.79 9.72", "B 2.27 1.14 10.13", "B 0.76 1.96 10.43", "Ti 2.27 8.32 10.51", "B 0.76 3.62 10.85", "B 2.27 4.48 11.00", "Ti 0.76 10.74 11.27", "B 2.27 6.21 11.37", "B 0.76 7.04 11.72", "B 0.76 8.64 12.62", "B 2.27 9.53 12.62", "Ti 2.27 2.47 12.62", "Ti 0.76 5.01 12.62", "B 0.76 7.04 13.52", "B 2.27 6.21 13.87", "Ti 0.76 10.74 13.96", "B 2.27 4.48 14.24", "B 0.76 3.62 14.38", "Ti 2.27 8.32 14.73", "B 0.76 1.96 14.80", "B 2.27 1.14 15.10", "Ti 0.76 5.79 15.52", "B 2.27 10.45 15.72", "B 0.76 9.61 15.97", "Ti 2.27 3.25 16.21", "B 0.76 7.94 16.52", "B 2.27 7.11 16.78", "Ti 0.76 0.78 16.96", "B 2.27 5.42 17.28", "B 0.76 4.58 17.51", "Ti 2.27 9.25 17.78", "B 0.76 2.91 18.01", "B 2.27 2.08 18.27", "Ti 0.76 6.74 18.55", "B 2.27 0.42 18.80", "B 0.76 10.55 19.05", "Ti 2.27 4.22 19.30", "B 0.76 8.89 19.59", "B 2.27 8.05 19.84", "Ti 0.76 1.72 20.08", "B 2.27 6.39 20.34", "B 0.76 5.54 20.57", "Ti 2.27 10.18 20.89", "B 0.76 3.86 21.08", "B 2.27 3.02 21.34", "Ti 0.76 7.71 21.65", "B 2.27 1.36 21.89", "B 0.76 0.51 22.13", "Ti 2.27 5.17 22.34", "B 0.76 9.82 22.75", "B 2.27 9.01 23.05", "Ti 0.76 2.64 23.12", "B 2.27 7.34 23.47", "B 0.76 6.48 23.62", "Ti 2.27 0.22 23.89", "B 0.76 4.75 23.99", "B 2.27 3.92 24.34"]}, "notes_on_the_results": {"doubts": ["In r²SCAN, PBEsol and RPBE the cleaved cell is spin-polarised."]}, "run_times": ["search for the boundary's low forms, on the learned potential NEP89 (in LAMMPS) and the learned potential PET-MAD, 2 runs: 513 to 560 s each on 16 vCPUs (AMD EPYC).", "r²SCAN relaxation of the bulk, in our DFT code (3 atoms): 21 s on 16 vCPUs (AMD EPYC).", "r²SCAN relaxation of one form of the boundary, with single points of it and of the perfect crystal, in our DFT code, 2 runs (96 atoms): 110 to 115 s each on 16 vCPUs (AMD EPYC).", "r²SCAN relaxation of one form of the boundary, with single points of it and of the perfect crystal, in our DFT code (192 atoms): 214 s on 32 vCPUs (AMD EPYC).", "r²SCAN single points of the bicrystal and the perfect crystal, in our DFT code, 2 runs (96 atoms): 245 to 413 s each on 16 vCPUs (AMD EPYC).", "search for the weakest cut, on the learned potential PET-MAD (96 atoms): 109 s on 16 vCPUs (AMD EPYC).", "r²SCAN relaxation and single point of the cleaved cell, in our DFT code, 2 runs (96 atoms): 1,313 to 1,873 s each on 32 vCPUs (AMD EPYC, Intel Xeon).", "PBEsol relaxation of the bulk, in our DFT code (3 atoms): 17 s on 16 vCPUs (AMD EPYC).", "PBEsol single points of the bicrystal and the perfect crystal, in our DFT code (96 atoms): 519 s on 16 vCPUs (Intel Xeon).", "PBEsol single point of the cleaved cell, in our DFT code (96 atoms): 51 s on one H100.", "RPBE relaxation of the bulk, in our DFT code (3 atoms): 17 s on 16 vCPUs (AMD EPYC).", "RPBE single points of the bicrystal and the perfect crystal, in our DFT code (96 atoms): 399 s on 16 vCPUs (Intel Xeon).", "RPBE single point of the cleaved cell, in our DFT code (96 atoms): 37 s on one H100.", "r²SCAN single points of the bicrystal and the perfect crystal, in our DFT code (192 atoms): 60 s on one H100.", "search for the perfect crystal's weakest flat cut, on the learned potential PET-MAD (57 atoms): 36 s on 8 vCPUs (AMD EPYC).", "r²SCAN relaxation and single point of the cleaved cell, in our DFT code (57 atoms): 2,448 s on 16 vCPUs (Intel Xeon)."]}